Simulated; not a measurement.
{"series": "Diffusion of Ti along the Σ7 (21-30)[0001] symmetric tilt boundary of metals", "what_changes": "the host", "about": "These values are gathered from the members' own records, and the series may have further members that aren't given here. A pair of members is compared in the methods that have both. The methods disagree on it if two put it in opposite orders, each by more than any stated margin, and it's otherwise too close to tell if one is within that margin. Signs are counted likewise. A percentage is null where the mean size is within the margin. Agreement between methods doesn't show that they're right.", "quantities": [{"quantity": "activation energy in the easiest direction, in eV", "methods_and_checks": [{"for": ["Co (hcp)"], "about": "Each activation energy counts from the lowest state in its own cell, so a boundary that binds the mover can have a higher one than the crystal and still carry more. H, B, C, N and O were made to travel only as interstitials. This sort missed its lab check, of activation energies in metals. Differences between guests in one metal were off by 0.41 eV, or 148% of their measured size. Differences between metals' self-diffusion were off by 0.50 eV, or 54% of their measured size. Most guests' measurements are of the triple product, which includes segregation, and were compared with the route's top over the guest in the perfect crystal. The median of three of our higher-energy boundaries stood for a polycrystal. Each was taken in its easiest direction, though a real polycrystal needs the harder ones too."}, {"for": ["Ru (hcp)"], "about": "r²SCAN forms and saddles in the DFT code, from a learned potential's search, with the other methods as single points on those structures, scaled to their own lattices. They're at 0 K, with one defect in a small periodic cell. Each activation energy counts from the lowest state in its own cell, so a boundary that binds the mover can have a higher one than the crystal and still carry more. H, B, C, N and O were made to travel only as interstitials. This sort missed its lab check, of activation energies in metals. Differences between guests in one metal were off by 0.41 eV, or 148% of their measured size. Differences between metals' self-diffusion were off by 0.50 eV, or 54% of their measured size. Most guests' measurements are of the triple product, which includes segregation, and were compared with the route's top over the guest in the perfect crystal. The median of three of our higher-energy boundaries stood for a polycrystal. Each was taken in its easiest direction, though a real polycrystal needs the harder ones too."}], "members": [{"member": "Co (hcp)"}, {"member": "Ru (hcp)", "note": "For Ti as an interstitial, or on a site beside an interstitial Ru atom, at the boundary: its highest hop along [0001] moves 3 atoms at once, by 6.3 Å in all, in a cell only 8.3 Å wide, so its barrier may depend on that width.", "r²SCAN": 2.78, "PBEsol": 2.94, "RPBE": 2.68}]}, {"quantity": "segregation energy of the lowest state, in eV (negative where it's bound)", "methods_and_checks": [{"for": ["Co (hcp)"], "about": "Each activation energy counts from the lowest state in its own cell, so a boundary that binds the mover can have a higher one than the crystal and still carry more. H, B, C, N and O were made to travel only as interstitials. This sort missed its lab check, of activation energies in metals. Differences between guests in one metal were off by 0.41 eV, or 148% of their measured size. Differences between metals' self-diffusion were off by 0.50 eV, or 54% of their measured size. Most guests' measurements are of the triple product, which includes segregation, and were compared with the route's top over the guest in the perfect crystal. The median of three of our higher-energy boundaries stood for a polycrystal. Each was taken in its easiest direction, though a real polycrystal needs the harder ones too."}, {"for": ["Ru (hcp)"], "about": "r²SCAN forms and saddles in the DFT code, from a learned potential's search, with the other methods as single points on those structures, scaled to their own lattices. They're at 0 K, with one defect in a small periodic cell. Each activation energy counts from the lowest state in its own cell, so a boundary that binds the mover can have a higher one than the crystal and still carry more. H, B, C, N and O were made to travel only as interstitials. This sort missed its lab check, of activation energies in metals. Differences between guests in one metal were off by 0.41 eV, or 148% of their measured size. Differences between metals' self-diffusion were off by 0.50 eV, or 54% of their measured size. Most guests' measurements are of the triple product, which includes segregation, and were compared with the route's top over the guest in the perfect crystal. The median of three of our higher-energy boundaries stood for a polycrystal. Each was taken in its easiest direction, though a real polycrystal needs the harder ones too."}], "members": [{"member": "Co (hcp)"}, {"member": "Ru (hcp)", "note": "For Ti as an interstitial, or on a site beside an interstitial Ru atom, at the boundary: its highest hop along [0001] moves 3 atoms at once, by 6.3 Å in all, in a cell only 8.3 Å wide, so its barrier may depend on that width.", "r²SCAN": -0.97, "PBEsol": -1.03, "RPBE": -0.94}]}, {"quantity": "activation energy in the easiest direction less the perfect crystal's, in eV", "methods_and_checks": [{"for": ["Co (hcp)"], "about": "Each activation energy counts from the lowest state in its own cell, so a boundary that binds the mover can have a higher one than the crystal and still carry more. H, B, C, N and O were made to travel only as interstitials. This sort missed its lab check, of activation energies in metals. Differences between guests in one metal were off by 0.41 eV, or 148% of their measured size. Differences between metals' self-diffusion were off by 0.50 eV, or 54% of their measured size. Most guests' measurements are of the triple product, which includes segregation, and were compared with the route's top over the guest in the perfect crystal. The median of three of our higher-energy boundaries stood for a polycrystal. Each was taken in its easiest direction, though a real polycrystal needs the harder ones too."}, {"for": ["Ru (hcp)"], "about": "r²SCAN forms and saddles in the DFT code, from a learned potential's search, with the other methods as single points on those structures, scaled to their own lattices. They're at 0 K, with one defect in a small periodic cell. Each activation energy counts from the lowest state in its own cell, so a boundary that binds the mover can have a higher one than the crystal and still carry more. H, B, C, N and O were made to travel only as interstitials. This sort missed its lab check, of activation energies in metals. Differences between guests in one metal were off by 0.41 eV, or 148% of their measured size. Differences between metals' self-diffusion were off by 0.50 eV, or 54% of their measured size. Most guests' measurements are of the triple product, which includes segregation, and were compared with the route's top over the guest in the perfect crystal. The median of three of our higher-energy boundaries stood for a polycrystal. Each was taken in its easiest direction, though a real polycrystal needs the harder ones too."}], "members": [{"member": "Co (hcp)"}, {"member": "Ru (hcp)", "note": "For Ti as an interstitial, or on a site beside an interstitial Ru atom, at the boundary: its highest hop along [0001] moves 3 atoms at once, by 6.3 Å in all, in a cell only 8.3 Å wide, so its barrier may depend on that width.", "r²SCAN": -2.28, "PBEsol": -2.39, "RPBE": -2.05}]}, {"quantity": "activation energy of that mover's dilute flux in the easiest direction less the perfect crystal's, in eV (with the segregation energy counted)", "methods_and_checks": [{"for": ["Co (hcp)"], "about": "Each activation energy counts from the lowest state in its own cell, so a boundary that binds the mover can have a higher one than the crystal and still carry more. H, B, C, N and O were made to travel only as interstitials. This sort missed its lab check, of activation energies in metals. Differences between guests in one metal were off by 0.41 eV, or 148% of their measured size. Differences between metals' self-diffusion were off by 0.50 eV, or 54% of their measured size. Most guests' measurements are of the triple product, which includes segregation, and were compared with the route's top over the guest in the perfect crystal. The median of three of our higher-energy boundaries stood for a polycrystal. Each was taken in its easiest direction, though a real polycrystal needs the harder ones too."}, {"for": ["Ru (hcp)"], "about": "r²SCAN forms and saddles in the DFT code, from a learned potential's search, with the other methods as single points on those structures, scaled to their own lattices. They're at 0 K, with one defect in a small periodic cell. Each activation energy counts from the lowest state in its own cell, so a boundary that binds the mover can have a higher one than the crystal and still carry more. H, B, C, N and O were made to travel only as interstitials. This sort missed its lab check, of activation energies in metals. Differences between guests in one metal were off by 0.41 eV, or 148% of their measured size. Differences between metals' self-diffusion were off by 0.50 eV, or 54% of their measured size. Most guests' measurements are of the triple product, which includes segregation, and were compared with the route's top over the guest in the perfect crystal. The median of three of our higher-energy boundaries stood for a polycrystal. Each was taken in its easiest direction, though a real polycrystal needs the harder ones too."}], "members": [{"member": "Co (hcp)"}, {"member": "Ru (hcp)", "note": "For Ti as an interstitial, or on a site beside an interstitial Ru atom, at the boundary: its highest hop along [0001] moves 3 atoms at once, by 6.3 Å in all, in a cell only 8.3 Å wide, so its barrier may depend on that width.", "r²SCAN": -3.25, "PBEsol": -3.42, "RPBE": -2.98}]}]}